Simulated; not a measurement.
{"series": "Adsorption of N2H4 on Si(111)", "what_changes": "how the surface is ended", "about": "These values are gathered from the members' own records, and the series may have further members that aren't given here. A pair of members is compared in the methods that have both. The methods disagree on it if two put it in opposite orders, each by more than any stated margin, and it's otherwise too close to tell if one is within that margin. Signs are counted likewise. A percentage is null where the mean size is within the margin. Agreement between methods doesn't show that they're right.", "quantities": [{"quantity": "adsorption energy, in eV", "methods_and_checks": ["Plane-wave PAW DFT, with one adsorbate in a periodic slab's cell. A learned potential proposed the poses, r²SCAN+rVV10 relaxed the best, and the other functionals took its lowest structure, which they relaxed again on metals and left as it was elsewhere, so another form may be lower in them. Each value is for the lowest structure found in which the adsorbate stays whole, counted from the clean slab and the free adsorbate, and is negative for binding. A member that reacted in every start, or in effect in its lowest structure, is missing. Reactions weren't searched for and no barrier was calculated, so a member with no remark on a lower product may be only metastable too. Members can also differ in their cell, as each one's coverage shows, and unlike surfaces in their slab's thickness and in how fully they're ended."], "members": [{"member": "Si(111), with one CH₃ on each top Si atom", "note": "0.9 per nm²; no bond to the surface; its class is unchecked against measurements", "r²SCAN+rVV10": -0.22, "rev-vdW-DF2": -0.19, "RPBE-D3": -0.2, "HSE06-D3": -0.2, "ωB97M-V": -0.22}, {"member": "Si(111), with one Cl on each top Si atom", "note": "0.9 per nm²; no bond to the surface; its class is unchecked against measurements", "r²SCAN+rVV10": -0.22, "rev-vdW-DF2": -0.18, "RPBE-D3": -0.2, "HSE06-D3": -0.2, "ωB97M-V": -0.21}, {"member": "Si(111), with one H on each top Si atom", "note": "0.9 per nm²; no bond to the surface; its class is unchecked against measurements", "r²SCAN+rVV10": -0.24, "rev-vdW-DF2": -0.21, "RPBE-D3": -0.2, "HSE06-D3": -0.24, "ωB97M-V": -0.28}], "agreement": {"margin": 0.05, "all methods": {"on_each_member's_sign": {"agree": 3, "disagree": 0}, "on_each_pair's_order": {"agree": 0, "disagree": 0, "too_close_to_tell": 3}}, "rev-vdW-DF2 against r²SCAN+rVV10": {"on_each_member's_sign": {"agree": 3, "disagree": 0}, "on_each_pair's_order": {"agree": 0, "disagree": 0, "too_close_to_tell": 3}, "mean_difference": 0.0333, "mean_absolute_difference_as_percent_of_the_mean_size": 14.7, "mean_absolute_difference_in_changes_between_members_as_percent_of_their_mean_size": null}, "RPBE-D3 against r²SCAN+rVV10": {"on_each_member's_sign": {"agree": 3, "disagree": 0}, "on_each_pair's_order": {"agree": 0, "disagree": 0, "too_close_to_tell": 3}, "mean_difference": 0.0267, "mean_absolute_difference_as_percent_of_the_mean_size": 11.8, "mean_absolute_difference_in_changes_between_members_as_percent_of_their_mean_size": null}, "HSE06-D3 against r²SCAN+rVV10": {"on_each_member's_sign": {"agree": 3, "disagree": 0}, "on_each_pair's_order": {"agree": 0, "disagree": 0, "too_close_to_tell": 3}, "mean_difference": 0.0133, "mean_absolute_difference_as_percent_of_the_mean_size": 5.9, "mean_absolute_difference_in_changes_between_members_as_percent_of_their_mean_size": null}, "ωB97M-V against r²SCAN+rVV10": {"on_each_member's_sign": {"agree": 3, "disagree": 0}, "on_each_pair's_order": {"agree": 0, "disagree": 0, "too_close_to_tell": 3}, "mean_difference": -0.01, "mean_absolute_difference_as_percent_of_the_mean_size": 7.4, "mean_absolute_difference_in_changes_between_members_as_percent_of_their_mean_size": null}}}]}